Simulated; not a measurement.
{"formula": "BaZn5", "space_group": "Pnma", "property": "Bader charges", "method": {"name": "r²SCAN, with Bader's analysis of the density", "program": "our DFT code", "known_error": "In our tests on over 100 crystals, our DFT code's and VASP's mean charges of an element differed by 0.01 e in the median, and by about 0.3 e at most, in perchlorates, where our DFT code's match a calculation with all the electrons."}, "notes": ["Sites are numbered by element in the order of the structure's list, and are given only where an element's atoms differ by 0.05 e or more.", "A Bader charge is not an oxidation state: in a salt it's usually smaller, and in an alloy it also counts how the atoms share the space.", "Our own script averages the atoms' charges, and gives any maximum of the density on a bond between two like atoms of a non-metal or metalloid to those atoms.", "Electrons between the atoms, as in an electride, count as an atom's unless the density has a maximum there."], "values": {"mean_charges_e": {"Ba": 1.15, "Zn": -0.23}, "charges_of_unlike_sites_e": {"Zn1": -0.3, "Zn2": -0.24, "Zn3": -0.26, "Zn4": -0.17}, "mean_basin_volumes_Å3": {"Ba": 27.3, "Zn": 18.1}}, "structure": {"cell": {"a": 13.139, "b": 5.279, "c": 6.786}, "sites": [["Ba", "4c", 0.083, 0.25, 0.1137], ["Zn", "4c", 0.2856, 0.25, 0.4222], ["Zn", "4c", 0.2934, 0.25, 0.8068], ["Zn", "4c", 0.4836, 0.25, 0.9146], ["Zn", "8d", 0.1488, 0.5009, 0.6264]], "relaxed_in": "r²SCAN", "starting_structure": "a guess, made by putting other elements into another crystal's structure, and relaxing or resizing it with learned potentials"}, "ground_state": {"method": "r²SCAN", "program": "our DFT code", "energy_above_hull_meV_per_atom": 0, "magnetic_order": "none"}, "run_times": {"this_property": ["Our DFT code, r²SCAN single point with Bader charges (24 atoms, 210 k-points): 48 s on 16 vCPUs (Intel Xeon)."]}}